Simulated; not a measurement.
{"property": "binding of a point defect to a dislocation", "host": "Ta", "host_structure": "bcc", "dislocation": "1/2⟨111⟩ 71° mixed dislocation", "burgers_vector": "1/2⟨111⟩, 2.84 Å long", "line": "⟨111⟩", "glide_plane": "{110}", "defect": "W in place of Ta", "series": ["Substitutes for Ta, and its vacancy, at the 1/2⟨111⟩ 71° mixed dislocation in Ta, by defect", "W in place of Ta at the dislocations of Ta, by dislocation", "Substitutional W at the 1/2⟨111⟩ 71° mixed dislocation in bcc elements, by host"], "definition": "The defect's energy in the perfect crystal less that at its best place found at the core, each over the same cell without it, so that a positive value means attraction. The defect is defined by the atoms added and removed, and may take any shape.", "cell": "A periodic cell of 414 atoms, 8.5 Å long along the line, has two straight dislocations of opposite sign. Each lies 19 Å from the nearest other, and the cell was strained to cancel its mean normal stresses across the line, which leaves shear stresses of up to 0.2 GPa. One dislocation takes the defect.", "method": "Plane-wave PAW DFT in our DFT code, at 0 K, with no vibrations or spin–orbit coupling. Every run has a cutoff of 330 eV (the middle of its fade, and below the program's default for many elements), with our DFT code's larger frozen core for Ta, and Gaussian smearing of 0.25 eV. PBEsol relaxed the structures, at its own lattice. The values in r²SCAN and RPBE are single points on those, scaled to each one's own volume. Each supercell's energy follows our DFT code's search for lower electronic states, magnetic ones included. The reference is a perfect supercell of 216 atoms with the same length along the line. Forces are under 0.02 eV/Å, with the atoms over 11 Å across the line from the defect held, on a 1×1×2 k-mesh that is shifted by a quarter step. Half-shifted meshes of 2×2×7 and 3×3×7 in the two cells, run from the same moments with no new search, change PBEsol's binding by +0.00 eV, which is added to each method's value. They also decide between places within 0.08 eV.", "search": "At the core the learned potential PET-MAD made 33 relaxations, from unlike sites and from random leaps. DFT relaxed 6 structures: the lowest of those and some sites picked for their strain or bonding. The perfect crystal was searched likewise, with 1 in DFT.", "known_errors": "This kind of calculation narrowly missed its check against measurements. r²SCAN gave 9 of 13 bindings within a factor of 1.5 (median error 18%), while H in Al, N in Fe, O in Ta and Ag in Al were 36 to 70% too weak. Differences between like cases had 13 of 16 signs right, but a median error of 53%, where 50% was allowed. That covers only the hosts Al, Fe, Ni, Cu, Ag, Ta and W. In a test with embedded-atom potentials, this cell bound a vacancy 14% more strongly in W and 15% more strongly in Fe than a cell over twice as wide. In 5 DFT repeats, a line at least half as long again changed the binding by 0.015 eV (3%) on average. In 11 random cases, a search twice as wide and from another seed changed none by over 0.03 eV (3%). On nine bindings in Al, Cu, Mo and W, eight of them in smaller cells, r²SCAN in VASP differed by 0.012 eV (2%) on average, and by at most 0.035 eV (9%). On 27 in Al, Nb and Ta it differed by 0.029 eV (4%) on average, and most for Fe, whose moments differed too: by 0.12 eV (14%) in Ta, and by 0.23 eV in Nb, where our DFT code found no binding. In 58 tests of r²SCAN, PBEsol and RPBE on small cells, these settings gave forces within 0.5% of those at 600 eV with the default cores.", "binding_energy_eV": {"PBEsol": 0.06, "r²SCAN": 0.09, "RPBE": 0.09}, "agreement": "All find attraction. They span 0.03 eV, or 38% of their mean size.", "by_place": {"about": "PBEsol's binding at each unlike place that it relaxed, on the relaxations' mesh, plus the finer meshes' change of the best place's binding. So the other rows can be 0.1 eV off.", "columns": ["x from the core's middle (Å)", "y", "the clean site's volume (% over the crystal's)", "nearest atoms", "binding (eV)"], "rows": [[0.0, -3.0, -4.0, "14 Ta at 2.68–3.33 Å", 0.06], [1.3, -5.3, -2.6, "14 Ta at 2.69–3.31 Å", 0.05], [-2.6, -12.3, -0.2, "14 Ta at 2.78–3.30 Å", 0.0, "between the dislocations"], [1.2, -0.6, -4.3, "10 Ta at 2.56–3.16 Å", 0.0], [-1.2, -0.6, -4.4, "10 Ta at 2.55–3.15 Å", 0.0], [-1.6, 1.9, 9.8, "12 Ta at 2.74–3.41 Å", -0.44]]}, "structures_in_PBEsol": {"about": "Of the main states. Atoms are given in Å from the guest, with z along the line, and at the core y normal to {110}. The crystal's nearest neighbours are 2.84 Å apart. A Löwdin charge depends on its basis, and suits only a comparison of the two places.", "clean_core": {"atoms_unlike_the_crystal's_by_common_neighbour_analysis_in_2.84_ang_of_line": {"other": 4}}, "at_the_core": {"ang_from_the_core's_middle": 3.0, "side": "the extra half-plane's (compressed)", "clean_site's_Voronoi_volume_percent_over_the_crystal's": -4.0, "nearest_atoms": "14 Ta at 2.68–3.33 Å", "ang_off_its_site": 0.01, "host_atoms_that_moved_over_0.3_bonds": 0, "Lowdin_charge_e": 0.12, "moment_added_to_the_cell_muB": 0.0, "atoms": ["W 0.00 0.00 0.00", "Ta -2.52 0.09 -0.89", "Ta 2.52 0.11 0.89", "Ta 1.29 -2.26 -0.95", "Ta -1.28 -2.27 0.95", "Ta -1.18 2.37 0.88", "Ta 1.18 2.38 -0.88", "Ta 0.00 -0.01 -2.81", "Ta 0.00 -0.01 2.81", "Ta -2.56 0.09 1.95", "Ta 2.56 0.12 -1.95", "Ta 1.31 -2.30 1.88", "Ta -1.29 -2.31 -1.88", "Ta -1.19 2.41 -1.95", "Ta 1.18 2.42 1.95"]}, "in_the_perfect_crystal": {"nearest_atoms": "14 Ta at 2.80–3.30 Å", "ang_off_its_site": 0.0, "host_atoms_that_moved_over_0.3_bonds": 0, "Lowdin_charge_e": 0.12, "moment_added_to_the_cell_muB": 0.0, "atoms": ["W 0.00 0.00 0.00", "Ta 1.32 2.28 -0.93", "Ta -1.32 -2.28 0.93", "Ta -1.32 2.29 0.93", "Ta 1.32 -2.29 -0.93", "Ta -2.64 0.00 -0.94", "Ta 2.64 0.00 0.94", "Ta 0.00 0.00 2.81", "Ta 0.00 0.00 -2.81", "Ta -1.34 -2.33 -1.90", "Ta 1.34 2.33 1.90", "Ta 1.34 -2.33 1.91", "Ta -2.69 0.00 1.91", "Ta -1.34 2.33 -1.91", "Ta 2.69 0.00 -1.91"]}}, "run_times": ["PBEsol relaxation of the host alone in the dipole's cell, with a search for lower electronic states, in our DFT code (414 atoms): 94 s on one H200.", "a search of a defect's sites and shapes, with the learned potential PET-MAD, 2 runs (216 to 414 atoms): 64 to 120 s each on 16 vCPUs (AMD EPYC, Intel Xeon).", "PBEsol relaxation of the defect in the dipole's cell, with a search for lower electronic states, in our DFT code, 6 runs (414 atoms): 84 to 90 s each on one H100.", "PBEsol single point of the host alone in the dipole's cell, on a finer mesh, in our DFT code (414 atoms): 33 s on one H200.", "PBEsol single point of the defect in the dipole's cell, on a finer mesh, in our DFT code, 3 runs (414 atoms): 28 s each on one H100.", "r²SCAN single point of the defect in the dipole's cell, with a search for lower electronic states, in our DFT code (414 atoms): 127 s on one H100.", "r²SCAN single point of the host alone in the dipole's cell, with a search for lower electronic states, in our DFT code (414 atoms): 128 s on one H100.", "RPBE single point of the defect in the dipole's cell, with a search for lower electronic states, in our DFT code (414 atoms): 69 s on one H100.", "RPBE single point of the host alone in the dipole's cell, with a search for lower electronic states, in our DFT code (414 atoms): 69 s on one H200.", "PBEsol relaxation of the host alone in the perfect supercell, with a search for lower electronic states, in our DFT code (216 atoms): 680 s on 16 vCPUs (AMD EPYC).", "PBEsol relaxation of the defect in the perfect supercell, with a search for lower electronic states, in our DFT code (216 atoms): 1,113 s on 16 vCPUs (AMD EPYC).", "PBEsol single point of the host alone in the perfect supercell, on a finer mesh, in our DFT code (216 atoms): 20 s on one H200.", "PBEsol single point of the defect in the perfect supercell, on a finer mesh, in our DFT code (216 atoms): 18 s on one H100.", "r²SCAN single point of the defect in the perfect supercell, with a search for lower electronic states, in our DFT code (216 atoms): 2,323 s on 16 vCPUs (Intel Xeon).", "r²SCAN single point of the host alone in the perfect supercell, with a search for lower electronic states, in our DFT code (216 atoms): 1,587 s on 16 vCPUs (AMD EPYC).", "RPBE single point of the defect in the perfect supercell, with a search for lower electronic states, in our DFT code (216 atoms): 763 s on 16 vCPUs (AMD EPYC).", "RPBE single point of the host alone in the perfect supercell, with a search for lower electronic states, in our DFT code (216 atoms): 688 s on 16 vCPUs (AMD EPYC)."]}